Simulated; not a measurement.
{"series": "Ge in place of W at the dislocations of W", "what_changes": "the dislocation", "about": "These values are gathered from the members' own records, and the series may have further members that aren't given here. A pair of members is compared in the methods that have both. The methods disagree on it if two put it in opposite orders, each by more than any stated margin, and it's otherwise too close to tell if one is within that margin. Signs are counted likewise. A percentage is null where the mean size is within the margin. Agreement between methods doesn't show that they're right.", "quantities": [{"quantity": "the binding energy at the best place found, in eV (positive for attraction)", "methods_and_checks": ["Plane-wave PAW DFT, on periodic arrays of dislocations 1 to 4 nm apart. PBEsol relaxed the structures, or RPBE those of Fe, Co and Ni, and the other methods are single points. This kind of calculation narrowly missed its check against measurements. r²SCAN gave 9 of 13 bindings within a factor of 1.5 (median error 18%), while H in Al, N in Fe, O in Ta and Ag in Al were 36 to 70% too weak. Differences between like cases had 13 of 16 signs right, but a median error of 53%, where 50% was allowed. That covers only the hosts Al, Fe, Ni, Cu, Ag, Ta and W."], "members": [{"member": "1/2⟨111⟩ 71° mixed dislocation", "PBEsol": 1.19, "r²SCAN": 1.29, "RPBE": 1.14}, {"member": "1/2⟨111⟩ edge dislocation", "PBEsol": 1.24, "r²SCAN": 1.39, "RPBE": 1.21}, {"member": "1/2⟨111⟩ screw dislocation", "PBEsol": 0.9, "r²SCAN": 0.98, "RPBE": 0.9}, {"member": "⟨100⟩ edge dislocation", "PBEsol": 2.06, "r²SCAN": 2.23, "RPBE": 1.99}], "agreement": {"margin": 0.03, "all methods": {"on_each_member's_sign": {"agree": 4, "disagree": 0}, "on_each_pair's_order": {"agree": 6, "disagree": 0}}, "r²SCAN against PBEsol": {"on_each_member's_sign": {"agree": 4, "disagree": 0}, "on_each_pair's_order": {"agree": 6, "disagree": 0}, "mean_difference": 0.125, "mean_absolute_difference_as_percent_of_the_mean_size": 9.3, "mean_absolute_difference_in_changes_between_members_as_percent_of_their_mean_size": 9.1}, "RPBE against PBEsol": {"on_each_member's_sign": {"agree": 4, "disagree": 0}, "on_each_pair's_order": {"agree": 6, "disagree": 0}, "mean_difference": -0.0375, "mean_absolute_difference_as_percent_of_the_mean_size": 2.8, "mean_absolute_difference_in_changes_between_members_as_percent_of_their_mean_size": 6.5}}}]}